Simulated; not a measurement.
{"reaction": "Si(OCH3)(OH)3 + H2O → Si(OH)4 + CH3OH", "what": "Protolysis in the gas: the OH of H2O takes the place of CH3O on Si, and that leaves with its H.", "about": "One reaction of two uncharged molecules in the gas. The first is a precursor for atomic layer or chemical vapour deposition, a fragment of one or the product of its earlier exchanges, and the other a co-reactant, etchant, by-product or radical that it may meet. Such reactions run where doses overlap, and are only analogues of those on a surface. The reaction was listed by rule, so the same pair may react faster in another way, and its molecules may never have been made. Each is taken as a monomer, though some, such as BH3 and many of Al's, dimerise. Formulas show which atoms are joined, and no multiple bonds.", "method": {"program": "PySCF 2.15.1, in Gaussian basis sets with density fitting. Elements beyond Kr have scalar-relativistic core potentials, and lighter ones no relativity.", "search": "The learned potential OrbMol-v2 searched each molecule's shapes, conformers and spins. It sought the path from random guesses with the bonds half made, and by drawing the free molecules together, and followed each saddle down on both sides. Isomers of one complex are taken to interconvert freely.", "structures": "The lowest few forms of each molecule and the lowest path's saddles were relaxed in ωB97X-D3(BJ), in def2-TZVP with def2-SVP on C and H. So were that path's intermediates, and the reactants' complex and the deepest one where the potential binds them by over 34 kJ/mol, in one whole spin. That functional also gave the harmonic vibrations (by finite differences), the dipoles, the Mayer bond orders and the Hirshfeld charges, whose free atoms are spherical, spin-restricted Hartree–Fock ones.", "energies": "Single points on those structures in def2-TZVPD, with no counterpoise correction. ωB97M-V is the main method, and each molecule has the spin that is lowest in it. Open shells are unrestricted, and so is a singlet saddle, pair's complex or molecule with a partly filled d shell, where ωB97X-D3(BJ) finds that lower. Those states were tested for stability only in that functional, from which the others start. The d⁰ molecules of Cr, Ru and Os were tested too, unless a doubt says otherwise, but are taken as open shells only where all four functionals prefer that by 8 kJ/mol or more, since exact exchange favours it. Other singlet molecules are restricted and untested. r²SCAN has no exact exchange, and usually puts barriers too low. Spin–orbit coupling is left out, but for the levels of free O, OH and halogen atoms, which are from separate first-order PBE0 runs in our DFT code.", "CCSD(T)": "On restricted Hartree–Fock orbitals with a frozen core, in def2-TZVPP, plus MP2's change on going to def2-QZVPP. It isn't extrapolated to a complete basis. Transition metals' outer s and p shells, and the d shells of Ga to Br and In to I, are correlated in these valence bases with no counterpoise correction, which overbinds their saddles and complexes (by up to 26 kJ/mol, or 39%, in a few tests in MP2).", "thermal_terms": "Ideal gases at 1 bar, of rigid rotors with unscaled harmonic vibrations, each in one conformer. The entropy of modes under about 100 cm⁻¹ is damped by Grimme's formula. All the methods share these terms.", "rates": "Transition-state theory from the free reactants over each saddle, with Eckart's tunnelling. That is in series with their meeting, as hard spheres 5 Å across, and with the products' parting, by detailed balance with such a meeting (or for a single product, with its falling apart at kT/h). They're forward rates, in the limit of high pressure, with any complex in a steady state. An error of 10 kJ/mol changes one eightfold at 300 °C. The shared entropies' error can be tenfold too, and isn't in the spread."}, "known_errors": ["Against measurements on small molecules, ωB97M-V missed three of our five marks. Its reaction enthalpies are off by 7 kJ/mol on average (8%) in 27 cases with no transition metal, which passed, and by 20 (24%) in 14 with one, which missed. Its 16 rates of abstraction are off threefold on average, which passed. Its 12 other rates are off twentyfold, and their changes between like cases by 106%, which missed. The worst are its only two of transition metals: Ti(NMe2)4 with NH3 is ten million times too slow, for no known reason, and Fe(CO)4 with H2, which changes spin, 20,000 times too fast. Its 20 activation energies are off by 7 kJ/mol (42%), which missed. In that order CCSD(T), which lacks that Ti case, is off by 6%, 16%, elevenfold, eightfold and 21%. Four more cases have no calculated rate. Nearly all the rates are of silanes and germanes, and none is of Mo, W, Ru, Rh or Ir, nor of an exchange between centres, a silylation, an addition to an oxo or a transfer of O.", "In 47 random cases with a rate, most of them small, a separate search from other random starts gave one over ten times higher in 1 (2%), by 300,000 times, and over ten times lower in 2.", "DFT refines only the potential's lowest saddle for a stage, unless that fails. "], "molecules": {"Si(OCH3)(OH)3": {"spin": "singlet", "reacting_bonds": ["Si–O 1.63 Å, order 1.20"], "charges_e": ["Si +0.56"], "dipole_D": 0.38, "symmetry_number": 1}, "H2O": {"spin": "singlet", "reacting_bonds": ["H–O 0.96 Å, order 1.00"], "dipole_D": 2.05, "symmetry_number": 2}, "Si(OH)4": {"spin": "singlet", "reacting_bonds": ["Si–O 1.64 Å, order 1.25"], "charges_e": ["Si +0.57"], "dipole_D": 0.01, "symmetry_number": 2}, "CH3OH": {"spin": "singlet", "reacting_bonds": ["H–O 0.96 Å, order 0.98"], "dipole_D": 1.78, "symmetry_number": 1}}, "reaction_enthalpy_at_298_K_kJ_mol": {"ωB97M-V": 3.2, "PW6B95-D3(BJ)": 2.2, "PBE0-D3(BJ)": 2.1, "r²SCAN-D4": 2.2, "CCSD(T)": 3.8, "range": "1.7 kJ/mol, of values near zero", "signs": "agree"}, "of_which_zero_point_kJ_mol": 3.9, "reaction_entropy_at_298_K_J_mol_K": 1.1, "ωB97M-V_reaction_free_energy_at_1_bar_kJ_mol": {"100 °C": 2.3, "200 °C": 1.5, "300 °C": 0.7, "400 °C": -0.2}, "paths": [{"whole_spin": "singlet", "tries": 224, "path": "The lowest found. A lower one may exist.", "stages": [{"saddle_between": "the reactants' complex and the products' complex, by descents on the potential, whose saddle is like this one", "imaginary_mode_cm-1": "860i", "enthalpy_over_the_free_reactants_at_298_K_kJ_mol": {"ωB97M-V": 72.1, "PW6B95-D3(BJ)": 73.1, "PBE0-D3(BJ)": 68.0, "r²SCAN-D4": 63.0, "CCSD(T)": 79.4, "range": "16.4 kJ/mol, 23% of their mean size", "signs": "agree"}, "of_which_zero_point_kJ_mol": 7.9, "entropy_at_298_K_J_mol_K": -177.2, "parting": ["Si–O 1.80 Å, order 0.74", "H–O 1.32 Å, order 0.37"], "forming": ["Si–O 1.89 Å, order 0.80", "H–O 1.13 Å, order 0.57"], "charge_on_the_first_reactants_atoms_e": -0.02, "structure_Å": "C 0.00 0.00 0.00; H 0.02 -0.45 -1.00; H 0.71 0.84 0.05; H -1.01 0.36 0.24; O 0.42 -0.98 0.95; Si 0.63 -0.68 2.72; O 1.82 -1.60 3.43; H 2.61 -1.08 3.58; O -0.62 0.05 3.51; H -1.31 -0.57 3.76; O 1.53 0.72 2.46; H 1.13 1.49 2.87; O -0.40 -2.26 2.55; H 0.11 -3.04 2.82; H -0.19 -1.85 1.32"}], "lowest_complexes_found": [{"what": "the reactants' complex", "enthalpy_over_the_free_reactants_at_298_K_kJ_mol": {"ωB97M-V": -31.1, "PW6B95-D3(BJ)": -28.3, "PBE0-D3(BJ)": -32.3, "r²SCAN-D4": -33.5, "range": "5.2 kJ/mol, 17% of their mean size", "signs": "agree"}, "entropy_at_298_K_J_mol_K": -135.8, "parting": ["Si–O 1.65 Å, order 1.09", "H–O 0.97 Å, order 0.97"], "forming": ["Si–O 3.41 Å, order 0.04", "H–O 1.96 Å, order 0.04"], "charge_on_the_first_reactants_atoms_e": -0.03}]}], "rates": {"°C": [100, 200, 300, 400], "log10_rate_constant_cm3_per_molecule_and_s": {"ωB97M-V": [-25.5, -23.3, -21.8, -20.7], "PW6B95-D3(BJ)": [-25.7, -23.4, -21.9, -20.8], "PBE0-D3(BJ)": [-25.0, -22.8, -21.4, -20.4], "r²SCAN-D4": [-24.3, -22.3, -21.0, -20.0], "CCSD(T)": [-26.6, -24.1, -22.5, -21.3], "range": [2.3, 1.8, 1.5, 1.3]}, "ωB97M-V_log10_chance_per_collision": [-16.3, -14.1, -12.6, -11.6], "ωB97M-V_limited_at_300_°C_by": "a saddle", "ωB97M-V_tunnelling_factor_at_the_highest_saddle": [1.7, 1.4, 1.2, 1.2]}, "run_times": ["search over shapes, conformers and spins, with the learned potential OrbMol-v2, 4 runs (3 to 12 atoms): 12 to 32 s each on 4 vCPUs (AMD EPYC, Intel Xeon).", "ωB97X-D3(BJ) relaxations and vibrations, and single points in four functionals, in PySCF, 2 runs (9 to 12 atoms): 128 to 394 s each on 8 vCPUs (AMD EPYC).", "ωB97X-D3(BJ) relaxations and vibrations, and single points in four functionals, in PySCF, 2 runs (3 to 6 atoms): 18 to 31 s each on 4 vCPUs (AMD EPYC).", "search for a reaction's path, with the learned potential OrbMol-v2, 2 runs (15 atoms): 223 to 427 s each on 16 vCPUs (AMD EPYC, Intel Xeon).", "ωB97X-D3(BJ) saddle search and vibrations, and single points in four functionals, in PySCF (15 atoms): 609 s on 8 vCPUs (AMD EPYC).", "ωB97X-D3(BJ) relaxation of a complex, its vibrations, and single points in four functionals, in PySCF (15 atoms): 1,172 s on 8 vCPUs (Intel Xeon).", "CCSD(T) in a triple-zeta basis, and MP2 in that and a quadruple-zeta one, in PySCF, 2 runs (12 to 15 atoms): 680 to 2,384 s each on 16 vCPUs (AMD EPYC).", "CCSD(T) in a triple-zeta basis, and MP2 in that and a quadruple-zeta one, in PySCF, 2 runs (3 to 6 atoms): 5 to 21 s each on 4 vCPUs (AMD EPYC).", "CCSD(T) in a triple-zeta basis, and MP2 in that and a quadruple-zeta one, in PySCF (9 atoms): 272 s on 8 vCPUs (AMD EPYC)."]}